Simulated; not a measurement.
{"series": "Selective deposition: Mo(CO)₆ [hexacarbonylmolybdenum] on a layer of hexyne [3-hexyne] on each surface", "what_changes": "the surface", "about": "These values are gathered from the members' own records, and the series may have further members that aren't given here. A pair of members is compared in the methods that have both. The methods disagree on it if two put it in opposite orders, each by more than any stated margin, and it's otherwise too close to tell if one is within that margin. Signs are counted likewise. A percentage is null where the mean size is within the margin. Agreement between methods doesn't show that they're right.", "quantities": [{"quantity": "the whole precursor's adsorption energy on the full layer, in eV", "methods_and_checks": ["Plane-wave PAW DFT on slabs in the DFT code. Learned potentials proposed the structures, r²SCAN+rVV10 converged them, and any other method is a single point on those. Energies have no zero-point terms. Each member has the fastest of its searched reactions, by transition-state theory at 250 °C and 10 Pa, so the sort can change along the series. A product can fall back until its by-product leaves, or until a further step uses it up, which is assumed to take a second. An H atom that splits off an arriving molecule on a metal is assumed not to return. The layer is one packing in a small periodic cell, on an ideal slab, and a missing molecule repeats in every cell. A real layer has a range of gaps, and boundaries and dirt, and can spread aside to make room. A co-reactant can also change it, as by hydrolysing a silane's remaining ligands. So these numbers don't say whether a real film grows. No barrier in a layer has been checked against a measurement. Forty cases on layers were searched again, from another seed and with twice the effort. In r²SCAN+rVV10, 76 bound states moved by 0.06 eV on average (5% of the binding), and three were lower by 0.2 to 0.9 eV. 126 reactions' tops moved by 0.15 eV (13% of their mean distance from the gas's level): 12 were lower by 0.2 to 1.3 eV, and 14 higher by 0.2 to 1.0. So the fastest rate at 250 °C moved over a hundredfold on 17 of 75 faces. Both searches share their potentials and their rules for sites, and can miss the same path. These are calculated steps on ideal slabs, and no forecast of whether or where a film grows, even where the methods agree. A rule that we built on such steps called 22 of 50 published cases of selective deposition rightly (44%), where always saying “no selectivity” gets 25."], "members": [{"member": "bare Mo(110)", "r²SCAN+rVV10": -0.48, "rev-vdW-DF2": -0.39, "optB88-vdW": -0.58}]}, {"quantity": "the energy of the fastest reaction's top on the full layer, from the reactants, in eV", "methods_and_checks": ["Plane-wave PAW DFT on slabs in the DFT code. Learned potentials proposed the structures, r²SCAN+rVV10 converged them, and any other method is a single point on those. Energies have no zero-point terms. Each member has the fastest of its searched reactions, by transition-state theory at 250 °C and 10 Pa, so the sort can change along the series. A product can fall back until its by-product leaves, or until a further step uses it up, which is assumed to take a second. An H atom that splits off an arriving molecule on a metal is assumed not to return. The layer is one packing in a small periodic cell, on an ideal slab, and a missing molecule repeats in every cell. A real layer has a range of gaps, and boundaries and dirt, and can spread aside to make room. A co-reactant can also change it, as by hydrolysing a silane's remaining ligands. So these numbers don't say whether a real film grows. No barrier in a layer has been checked against a measurement. Forty cases on layers were searched again, from another seed and with twice the effort. In r²SCAN+rVV10, 76 bound states moved by 0.06 eV on average (5% of the binding), and three were lower by 0.2 to 0.9 eV. 126 reactions' tops moved by 0.15 eV (13% of their mean distance from the gas's level): 12 were lower by 0.2 to 1.3 eV, and 14 higher by 0.2 to 1.0. So the fastest rate at 250 °C moved over a hundredfold on 17 of 75 faces. Both searches share their potentials and their rules for sites, and can miss the same path. These are calculated steps on ideal slabs, and no forecast of whether or where a film grows, even where the methods agree. A rule that we built on such steps called 22 of 50 published cases of selective deposition rightly (44%), where always saying “no selectivity” gets 25."], "members": [{"member": "bare Mo(110)", "note": "Mo(CO)₆ → Mo(CO)₅* + CO*.", "r²SCAN+rVV10": 1.25, "rev-vdW-DF2": 1.64, "optB88-vdW": 1.47}]}, {"quantity": "the whole precursor's adsorption energy on the layer with one molecule missing, in eV", "methods_and_checks": ["Plane-wave PAW DFT on slabs in the DFT code. Learned potentials proposed the structures, r²SCAN+rVV10 converged them, and any other method is a single point on those. Energies have no zero-point terms. Each member has the fastest of its searched reactions, by transition-state theory at 250 °C and 10 Pa, so the sort can change along the series. A product can fall back until its by-product leaves, or until a further step uses it up, which is assumed to take a second. An H atom that splits off an arriving molecule on a metal is assumed not to return. The layer is one packing in a small periodic cell, on an ideal slab, and a missing molecule repeats in every cell. A real layer has a range of gaps, and boundaries and dirt, and can spread aside to make room. A co-reactant can also change it, as by hydrolysing a silane's remaining ligands. So these numbers don't say whether a real film grows. No barrier in a layer has been checked against a measurement. Forty cases on layers were searched again, from another seed and with twice the effort. In r²SCAN+rVV10, 76 bound states moved by 0.06 eV on average (5% of the binding), and three were lower by 0.2 to 0.9 eV. 126 reactions' tops moved by 0.15 eV (13% of their mean distance from the gas's level): 12 were lower by 0.2 to 1.3 eV, and 14 higher by 0.2 to 1.0. So the fastest rate at 250 °C moved over a hundredfold on 17 of 75 faces. Both searches share their potentials and their rules for sites, and can miss the same path. These are calculated steps on ideal slabs, and no forecast of whether or where a film grows, even where the methods agree. A rule that we built on such steps called 22 of 50 published cases of selective deposition rightly (44%), where always saying “no selectivity” gets 25."], "members": [{"member": "bare Mo(110)", "r²SCAN+rVV10": -0.52, "rev-vdW-DF2": -0.34, "optB88-vdW": -0.59}]}]}